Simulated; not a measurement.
{"material": "P4/nmm SnO(001) on Pnma Ba₃GeO(010)", "family": "junctions of semiconductors and insulators", "design": {"substrate": "Ba3GeO", "film": "SnO", "fit": 1}, "method": "One abrupt interface between two stoichiometric slabs in vacuum, at 0 K, with the film strained to the substrate. Indices are on the axes of each space group's standard setting. Each crystal was relaxed beforehand in r²SCAN+rVV10 in VASP. The learned potential PET-MAD ranked its faces and endings, and with D3 chose the arrangement, and but for magnetic metals and some other magnets set the film's thinning and inner displacements and each slab's far face, which DFT holds as they are. r²SCAN+rVV10 in our DFT code (PAW, 480 eV, dipole correction) relaxed up to 6 Å on each side of the interface, and the same atoms of each slab alone, for up to three pairs of endings. The values are those of the pair with the highest work of separation less the cost of its two cuts, which is the potential's less what the bare slabs gain in DFT. Band edges are those of the unstrained bulk crystals in HSE06, plus any spin–orbit shift from r²SCAN in VASP, lined up by the atoms' potentials in each slab's middle, and followed to the interface along any field there.", "check_against_measurements": {"summary": "The valence offsets were compared with published measurements on 103 pairs, whatever face was measured, and the conduction offsets on 40, many of them derived from measured gaps. They were 0.91 and 0.93 eV off (root mean square). Half of the valence offsets were within 0.38 eV, but 19 missed by over 1 eV, and the worst by 3.9 eV. Sorted afterwards, those with a face that is said to be made neutral by a partly filled plane, or with a warning of a field, did no better than predicting no change, and those with a gap of over 6 eV were about 1.2 eV off. The work and the dipole are unchecked. About a fifth of the library was added after this comparison: most of its magnets, ordered alloys and semimetals, every crystal of over 24 atoms, and those with Pr, Nd or a noble gas.", "properties": {"valence offset": {"bar": "missed, with a mean error in a change of 0.92 eV, against a bar of 0.35 and 1.76 for predicting no change", "least_change_taken_as_resolved": "0.95 eV"}, "conduction offset": {"bar": "missed, with a mean error in a change of 0.70 eV, against a bar of 0.35 and 1.42 for predicting no change", "least_change_taken_as_resolved": "0.95 eV"}}}, "warnings": ["Nothing tests how far the two crystals would react in time, or whether this interface could be grown. Other faces, endings or oxygen contents can give very different values."], "caution": "Some of these results are doubtful; see the notes after them.", "substrate": {"formula": "Ba3GeO", "space_group": "Pnma", "lattice_lengths_A": [7.586, 10.701, 7.507], "face": "(010)", "cells_in_the_ending": 1, "outer_planes_before_relaxing": "O, Ba₂ at 0.4 Å, Ba₂Ge₂ at 2.7 Å (the cut goes through a plane of O₂, and leaves it partly filled, with O)", "on_the_relaxed_bare_face": "each element's outermost atom lies at a depth of 0.0 Å for O, 0.1 Å for Ba and 2.3 Å for Ge", "hse06_gap_eV": 0.58, "r2scan_rvv10_gap_without_spin_orbit_coupling_eV": 0.47, "spin_orbit_coupling_included": true, "bare_ionisation_energy_eV": 1.96, "bare_electron_affinity_eV": 1.38}, "film": {"formula": "SnO", "space_group": "P4/nmm", "lattice_lengths_A": [3.797, 3.797, 4.771], "face": "(001)", "cells_in_the_ending": 1, "outer_planes_before_relaxing": "Sn, O₂ at 1.2 Å, Sn at 2.3 Å", "on_the_relaxed_bare_face": "each element's outermost atom lies at a depth of 0.0 Å for Sn and 1.2 Å for O", "note": "The lattice lengths are the unstrained crystal's, and the bare levels the strained film's.", "hse06_gap_eV": 0.24, "r2scan_rvv10_gap_without_spin_orbit_coupling_eV": -0.01, "spin_orbit_coupling_included": true, "bare_ionisation_energy_eV": 4.37, "bare_electron_affinity_eV": 4.13}, "fit": "4 cells of SnO(001) on 1 of Ba₃GeO(010), with [010] along [001], in 57.0 Å² and 130 atoms; the film is strained by −0.1% and −1.1% in the plane and +0.8% along its normal", "values": {"valence_offset_eV": -0.27, "conduction_offset_eV": -0.61, "work_of_separation_J_per_m2": 0.49, "shortest_distance_across_A": 3.76, "interface_dipole_eV": 2.14, "alignment": "a broken gap (type III), with the lower conduction edge in SnO and the higher valence edge in Ba₃GeO"}, "standard_errors": {"valence_offset_eV": 0.2, "conduction_offset_eV": 0.2, "interface_dipole_eV": 0.2}, "definitions": {"valence_offset_eV": "The film's valence edge less the substrate's.", "conduction_offset_eV": "The film's conduction edge less the substrate's.", "work_of_separation_J_per_m2": "The energy to part the interface into two relaxed slabs, with the film still strained.", "shortest_distance_across_A": "The shortest distance between an atom of the substrate and one of the film.", "interface_dipole_eV": "How far joining raises the film's levels against the substrate's, from where a common vacuum level puts them.", "standard_errors": "Rough allowances for tied endings, a field in a slab, charge in r²SCAN's bands or a semimetal's gap on the k-mesh. They aren't statistical, and leave out the method's own error."}, "search": ["the learned potential PET-MAD, with D3's dispersion, relaxed 32 placings, and has a work of separation of 0.54 J/m² for this one", "Ba₃GeO ends, before relaxing and in one cell of its face, in O, Ba₂ at 0.4 Å, Ba₂Ge₂ at 2.7 Å (the cut goes through a plane of O₂, and leaves it partly filled, with O)", "SnO ends, before relaxing and in one cell of its face, in Sn, O₂ at 1.2 Å, Sn at 2.3 Å"], "other_endings": [], "bonding": "shortest distance across 3.76 Å (Sn–Ba, the film's atom first); contacts within 1.17 times their covalent radii and 0.7 Å of both atoms' shortest: Sn–Ba 8.8 per nm² at 3.76–4.13 Å", "structure": {"cell_A": [[7.507, 0.0, 0.0], [0.0, 7.586, 0.0], [0.0, 0.0, 64.8]], "symbols": "O Ba Ba Ba Ba Ge Ge Ba Ba O O Ba Ba Ba Ba Ge Ge Ba Ba O O Ba Ba Ba Ba Ge Ge Ba Ba O O Ba Ba Ba Ba Ge Ge Ba Ba O O Ba Ba Ba Ba Ge Ge Ba Ba O Sn O O Sn Sn O O Sn Sn O O Sn Sn O O Sn Sn O O Sn Sn O O Sn Sn O O Sn Sn O O Sn Sn O O Sn Sn O O Sn Sn O O Sn Sn O O Sn Sn O O Sn Sn O O Sn Sn O O Sn Sn O O Sn Sn O O Sn Sn O O Sn Sn O O Sn Sn O O Sn", "substrate_atoms": 50, "positions_from_the_learned_potential_A": [[4.15, 3.68, 6.85], [5.69, 5.38, 7.02], [5.2, 1.67, 6.91], [0.66, 0.15, 9.17], [2.91, 3.92, 8.99], [7.21, 3.42, 9.15], [3.86, 7.31, 9.24], [5.33, 1.65, 11.4], [5.84, 5.4, 11.38], [0.06, 7.57, 11.73], [3.68, 3.78, 11.82], [2.14, 5.96, 12.22], [1.61, 2.16, 12.22], [6.97, 7.48, 14.49], [4.3, 3.69, 14.49], [0.07, 4.03, 14.49], [3.68, 0.24, 14.49], [1.61, 2.16, 16.77], [2.14, 5.96, 16.77], [3.75, 3.79, 17.17], [0.0, 0.0, 17.17], [5.9, 5.42, 17.57], [5.36, 1.63, 17.57], [0.54, 0.11, 19.84], [3.21, 3.9, 19.84], [7.44, 3.56, 19.84], [3.82, 7.35, 19.84], [5.36, 1.63, 22.12], [5.9, 5.42, 22.12], [0.0, 0.0, 22.52], [3.75, 3.79, 22.52], [2.14, 5.96, 22.92], [1.61, 2.16, 22.92], [6.97, 7.48, 25.19], [4.3, 3.69, 25.19], [0.07, 4.03, 25.19], [3.68, 0.24, 25.19], [1.61, 2.16, 27.47], [2.14, 5.96, 27.47], [3.76, 3.77, 27.8], [0.01, 0.0, 27.92], [5.84, 5.44, 28.24], [5.32, 1.67, 28.29], [0.42, 0.13, 30.53], [3.21, 3.95, 30.73], [0.02, 3.56, 30.18], [3.74, 7.29, 30.37], [3.9, 0.94, 33.34], [6.31, 4.3, 33.04], [4.3, 3.18, 32.8], [0.24, 4.3, 57.95], [5.87, 4.3, 56.77], [0.24, 2.41, 56.79], [5.87, 2.4, 55.62], [0.24, 4.3, 53.04], [5.87, 4.3, 51.87], [0.24, 2.4, 51.89], [5.87, 2.4, 50.72], [0.24, 4.3, 48.23], [5.87, 4.3, 47.06], [0.24, 2.4, 47.08], [5.87, 2.4, 45.91], [0.24, 4.3, 43.42], [5.87, 4.3, 42.25], [0.24, 2.4, 42.27], [5.87, 2.4, 41.1], [0.25, 4.32, 38.62], [5.87, 4.31, 37.41], [0.24, 2.4, 37.47], [5.89, 2.39, 36.34], [4.0, 4.3, 57.95], [2.12, 4.3, 56.77], [3.99, 2.41, 56.79], [2.12, 2.4, 55.62], [4.0, 4.3, 53.04], [2.12, 4.3, 51.87], [4.0, 2.4, 51.89], [2.12, 2.4, 50.72], [4.0, 4.3, 48.23], [2.12, 4.3, 47.06], [4.0, 2.4, 47.08], [2.12, 2.4, 45.91], [4.0, 4.3, 43.42], [2.12, 4.3, 42.25], [4.0, 2.4, 42.27], [2.12, 2.4, 41.1], [3.98, 4.3, 38.61], [2.11, 4.31, 37.37], [3.99, 2.4, 37.42], [2.09, 2.39, 36.3], [0.24, 0.51, 57.95], [5.87, 0.51, 56.77], [0.24, 6.2, 56.79], [5.87, 6.2, 55.62], [0.24, 0.5, 53.04], [5.87, 0.5, 51.87], [0.24, 6.19, 51.89], [5.87, 6.19, 50.72], [0.24, 0.5, 48.23], [5.87, 0.5, 47.06], [0.24, 6.19, 47.08], [5.87, 6.19, 45.91], [0.24, 0.5, 43.42], [5.87, 0.5, 42.25], [0.24, 6.19, 42.27], [5.87, 6.19, 41.1], [0.26, 0.48, 38.65], [5.87, 0.5, 37.44], [0.24, 6.2, 37.41], [5.86, 6.22, 36.31], [4.0, 0.51, 57.95], [2.12, 0.51, 56.77], [3.99, 6.2, 56.79], [2.12, 6.2, 55.62], [4.0, 0.5, 53.04], [2.12, 0.5, 51.87], [4.0, 6.19, 51.89], [2.12, 6.19, 50.72], [4.0, 0.5, 48.23], [2.12, 0.5, 47.06], [4.0, 6.19, 47.08], [2.12, 6.19, 45.91], [4.0, 0.5, 43.42], [2.12, 0.5, 42.25], [4.0, 6.19, 42.27], [2.12, 6.19, 41.1], [3.97, 0.5, 38.63], [2.11, 0.5, 37.43], [3.99, 6.2, 37.42], [2.12, 6.2, 36.25]], "relaxed_positions_A": [[4.15, 3.68, 6.85], [5.69, 5.38, 7.02], [5.2, 1.67, 6.91], [0.66, 0.15, 9.17], [2.91, 3.92, 8.99], [7.21, 3.42, 9.15], [3.86, 7.31, 9.24], [5.33, 1.65, 11.4], [5.84, 5.4, 11.38], [0.06, 7.57, 11.73], [3.68, 3.78, 11.82], [2.14, 5.96, 12.22], [1.61, 2.16, 12.22], [6.97, 7.48, 14.49], [4.3, 3.69, 14.49], [0.07, 4.03, 14.49], [3.68, 0.24, 14.49], [1.61, 2.16, 16.77], [2.14, 5.96, 16.77], [3.75, 3.79, 17.17], [0.0, 0.0, 17.17], [5.9, 5.42, 17.57], [5.36, 1.63, 17.57], [0.54, 0.11, 19.84], [3.21, 3.9, 19.84], [7.44, 3.56, 19.84], [3.82, 7.35, 19.84], [5.36, 1.63, 22.12], [5.9, 5.42, 22.12], [0.0, 0.0, 22.52], [3.75, 3.79, 22.52], [2.14, 5.96, 22.92], [1.61, 2.16, 22.92], [6.97, 7.48, 25.19], [4.3, 3.69, 25.19], [0.07, 4.03, 25.19], [3.68, 0.24, 25.19], [1.61, 2.16, 27.47], [2.14, 5.96, 27.47], [3.76, 3.8, 27.82], [0.0, 0.01, 27.92], [5.83, 5.46, 28.24], [5.34, 1.7, 28.27], [0.37, 0.1, 30.5], [3.28, 3.93, 30.73], [0.03, 3.57, 30.18], [3.72, 7.35, 30.34], [3.86, 0.93, 33.32], [6.37, 4.26, 33.07], [4.34, 3.16, 32.86], [0.22, 4.33, 57.85], [5.85, 4.33, 56.67], [0.21, 2.43, 56.69], [5.85, 2.43, 55.52], [0.22, 4.33, 52.94], [5.85, 4.32, 51.77], [0.22, 2.43, 51.79], [5.85, 2.43, 50.62], [0.22, 4.33, 48.13], [5.85, 4.32, 46.96], [0.22, 2.43, 46.98], [5.85, 2.43, 45.81], [0.22, 4.33, 43.32], [5.85, 4.32, 42.15], [0.22, 2.43, 42.17], [5.85, 2.43, 41.0], [0.22, 4.34, 38.6], [5.85, 4.33, 37.38], [0.22, 2.42, 37.45], [5.86, 2.41, 36.3], [3.97, 4.33, 57.85], [2.09, 4.33, 56.67], [3.97, 2.43, 56.69], [2.09, 2.43, 55.52], [3.97, 4.33, 52.94], [2.1, 4.32, 51.77], [3.97, 2.43, 51.79], [2.1, 2.43, 50.62], [3.97, 4.33, 48.13], [2.1, 4.32, 46.96], [3.97, 2.43, 46.98], [2.1, 2.43, 45.81], [3.97, 4.33, 43.32], [2.1, 4.32, 42.15], [3.97, 2.43, 42.17], [2.1, 2.43, 41.0], [3.97, 4.32, 38.59], [2.09, 4.33, 37.35], [3.97, 2.43, 37.4], [2.07, 2.42, 36.28], [0.22, 0.54, 57.85], [5.85, 0.54, 56.67], [0.21, 6.23, 56.69], [5.85, 6.23, 55.52], [0.22, 0.53, 52.94], [5.85, 0.53, 51.77], [0.22, 6.22, 51.79], [5.85, 6.22, 50.62], [0.22, 0.53, 48.13], [5.85, 0.53, 46.96], [0.22, 6.22, 46.98], [5.85, 6.22, 45.81], [0.22, 0.53, 43.32], [5.85, 0.53, 42.15], [0.22, 6.22, 42.17], [5.85, 6.22, 41.0], [0.23, 0.52, 38.63], [5.85, 0.53, 37.43], [0.22, 6.23, 37.39], [5.84, 6.25, 36.29], [3.97, 0.54, 57.85], [2.09, 0.54, 56.67], [3.97, 6.23, 56.69], [2.09, 6.23, 55.52], [3.97, 0.53, 52.94], [2.1, 0.53, 51.77], [3.97, 6.22, 51.79], [2.1, 6.22, 50.62], [3.97, 0.53, 48.13], [2.1, 0.53, 46.96], [3.97, 6.22, 46.98], [2.1, 6.22, 45.81], [3.97, 0.53, 43.32], [2.1, 0.53, 42.15], [3.97, 6.22, 42.17], [2.1, 6.22, 41.0], [3.96, 0.53, 38.62], [2.09, 0.53, 37.42], [3.97, 6.23, 37.4], [2.09, 6.24, 36.27]], "largest_force_eV_per_A": 0.043}, "notes_on_the_results": {"warnings": ["Ba₃GeO's bare levels, and so the dipole, are those of its partly filled plane, and may be far from a real surface's. So may the line-up, where the crystals hardly bond.", "r²SCAN all but closes SnO's gap, so its edges are less sure.", "In r²SCAN's narrower gaps the two crystals' bands overlap, so charge that passes between them may make the offsets too small.", "The joined cell has rearranged, moving an atom of Ba in Ba₃GeO by 1.7 Å, and another search could end elsewhere."]}, "run_times": ["structure search with the learned potential PET-MAD and D3 (130 atoms): 219 s on 16 vCPUs (Intel Xeon).", "r²SCAN+rVV10 potentials and edges of a bulk crystal in our DFT code, 2 runs (4 to 20 atoms): 7 to 20 s each on 16 vCPUs (Intel Xeon).", "HSE06 band edges of a bulk crystal in our DFT code (20 atoms): 7 s on 60 vCPUs (AMD EPYC).", "HSE06 band edges of a bulk crystal in our DFT code (4 atoms): 8 s on 16 vCPUs (AMD EPYC).", "r²SCAN+rVV10 relaxation of a slab in our DFT code, 3 runs (50 to 130 atoms): 31 to 212 s each on 16 vCPUs (AMD EPYC).", "r²SCAN+rVV10 single point of a slab in our DFT code, 2 runs (80 to 130 atoms): 56 to 401 s each on 16 vCPUs (AMD EPYC).", "r²SCAN+rVV10 single point of a slab in our DFT code (50 atoms): 236 s on 16 vCPUs (AMD EPYC)."]}